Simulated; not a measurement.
{"series": "Al in place of Rh at the dislocations of Rh", "what_changes": "the dislocation", "about": "These values are gathered from the members' own records, and the series may have further members that aren't given here. A pair of members is compared in the methods that have both. The methods disagree on it if two put it in opposite orders, each by more than any stated margin, and it's otherwise too close to tell if one is within that margin. Signs are counted likewise. A percentage is null where the mean size is within the margin. Agreement between methods doesn't show that they're right.", "quantities": [{"quantity": "the binding energy at the best place found, in eV (positive for attraction)", "methods_and_checks": ["Plane-wave PAW DFT, on periodic arrays of dislocations 1 to 4 nm apart. PBEsol relaxed the structures, or RPBE those of Fe, Co and Ni, and the other methods are single points. This kind of calculation narrowly missed its check against measurements. r²SCAN gave 9 of 13 bindings within a factor of 1.5 (median error 18%), while H in Al, N in Fe, O in Ta and Ag in Al were 36 to 70% too weak. Differences between like cases had 13 of 16 signs right, but a median error of 53%, where 50% was allowed. That covers only the hosts Al, Fe, Ni, Cu, Ag, Ta and W."], "members": [{"member": "1/2⟨110⟩ edge dislocation"}, {"member": "1/2⟨110⟩ 60° dislocation", "r²SCAN": 0.2}]}]}